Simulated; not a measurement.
{"formula": "La2Sc2Si2N", "space_group": "I4/mmm", "property": "Bader charges", "method": {"name": "r²SCAN, with Bader's analysis of the density", "program": "our DFT code", "known_error": "In our tests on over 100 crystals, our DFT code's and VASP's mean charges of an element differed by 0.01 e in the median, and by about 0.3 e at most, in perchlorates, where our DFT code's match a calculation with all the electrons."}, "notes": ["A Bader charge is not an oxidation state: in a salt it's usually smaller, and in an alloy it also counts how the atoms share the space.", "Our own script averages the atoms' charges, and gives any maximum of the density on a bond between two like atoms of a non-metal or metalloid to those atoms.", "Electrons between the atoms, as in an electride, count as an atom's unless the density has a maximum there.", "The remaining notes are on the crystal's structure and ground state.", "r²SCAN can give a metal moments that are too large, or that the real one lacks, and can choose the wrong order."], "caution": "The crystal's structure or ground state is in some doubt; see the notes after the results.", "structure": {"cell": {"a": 4.375, "c": 16.041}, "sites": [["La", "4e", 0, 0, 0.168], ["Sc", "4c", 0, 0.5, 0], ["Si", "4e", 0, 0, 0.3773], ["N", "2a", 0, 0, 0]], "relaxed_in": "r²SCAN", "starting_structure": "a guess, made by putting other elements into another crystal's structure, and relaxing or resizing it with learned potentials"}, "values": {"mean_charges_e": {"La": 1.39, "Sc": 1.63, "Si": -2.08, "N": -1.89}, "mean_basin_volumes_Å3": {"La": 24.9, "Sc": 10.8, "Si": 34.0, "N": 14.3}}, "ground_state": {"method": "r²SCAN", "program": "our DFT code", "energy_above_hull_meV_per_atom": 0, "magnetic_order": "ferromagnetic", "kind_of_order_is_decided_in_this_method": false}, "notes_on_the_results": {"notes": ["The remaining notes are on the crystal's structure and ground state.", "The magnetic order is undecided, since a rougher run with opposed spins, which are slight within the atomic spheres, ended near or below parallel spins and wasn't followed up."]}, "run_times": {"this_property": ["Our DFT code, r²SCAN single point with Bader charges (7 atoms, 576 k-points, spin-polarised): 46 s on 4 vCPUs (AMD EPYC)."]}}